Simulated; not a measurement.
{"material": "Pmmn Cu₃Sn(001) on C2/m Al₂O₃(100)", "family": "metals on semiconductors and insulators", "design": {"substrate": "Al2O3 C2/m", "film": "Cu3Sn", "fit": 1}, "method": "One abrupt interface between two stoichiometric slabs in vacuum, at 0 K, with the film strained to the substrate. Indices are on the axes of each space group's standard setting. Each crystal was relaxed beforehand in r²SCAN+rVV10 in VASP. The learned potential PET-MAD ranked its faces and endings, and with D3 chose the arrangement, and but for magnetic metals and some other magnets set the film's thinning and inner displacements and each slab's far face, which DFT holds as they are. r²SCAN+rVV10 in our DFT code (PAW, 480 eV, dipole correction) relaxed up to 6 Å on each side of the interface, and the same atoms of each slab alone, for up to three pairs of endings. The values are those of the pair with the highest work of separation less the cost of its two cuts, which is the potential's less what the bare slabs gain in DFT. Band edges are those of the unstrained bulk crystals in HSE06, plus any spin–orbit shift from r²SCAN in VASP, lined up by the atoms' potentials in each slab's middle, and followed to the interface along any field there.", "check_against_measurements": {"summary": "The barriers were compared with published measurements on 249 pairs, whatever face was measured and with a pair's two barriers related by its measured gap, and were 0.45 eV off for electrons and 0.53 for holes (root mean square), with the largest misses on wide gaps. Their differences between two substrates under one metal beat predicting none, though for electrons only narrowly without the gaps of over 5 eV, but those between two metals on one substrate didn't: they were 0.44 eV off against 0.38, though 70% of those measured at 0.2 eV or more had the right sign. The works were compared with those of 62 pairs, mostly from liquid drops on ceramics or glass and then raised by 28% (the median by which the solid metals' calculated surface energies exceed their liquids' measured surface tensions), and were 0.76 J/m² too high on average, most of all on nitrides, SiC and diamond, and their differences were worse than predicting none (1.04 against 0.54 J/m²). The dipole is unchecked. Where two metals' barriers were calculated to differ by 0.65 eV or more, the measured difference was typically a third of that, so a ranking of metals is the calculation's, and may not hold in real contacts. The 25 electron barriers that were calculated at 0.6 eV or less, with 1.5 eV or more for holes, were 0.5 eV too low on average. About a fifth of the library was added after this comparison: most of its magnets, ordered alloys and semimetals, every crystal of over 24 atoms, and those with Pr, Nd or a noble gas. Eleven electron barriers with those metals, seven of them Cr's, were then 0.77 eV off, or 0.43 without Cr on BN, which was 2.2 eV too low. Three more were stopped unfinished.", "properties": {"electron barrier": {"bar": "missed, with an error in a change of substrate of 0.63 eV, against a bar of 0.40 and 1.31 for predicting no change", "least_change_taken_as_resolved": "0.65 eV"}, "hole barrier": {"bar": "missed, with an error in a change of substrate of 0.80 eV, against a bar of 0.40 and 1.71 for predicting no change", "least_change_taken_as_resolved": "0.8 eV"}}, "failed": {"a barrier's change between two metals on one substrate": "an error of 0.44 eV, against a bar of 0.40 and 0.38 for predicting no change", "work of separation": "an error in a change of 1.04 J/m², against a bar of 0.45 and 0.54 for predicting no change"}}, "known_limit": "Against measurements of liquid metals on crystals with a gap, this method's works of separation did worse than predicting no change. They are those of ideal, clean faces, and can be many times the measured ones, above all on diamond, SiC and nitrides. Our DFT code often warns that a k-mesh, which is shifted off Γ, lacks the crystal's symmetry. For 107 bulk crystals with that warning, the HSE06 gaps were within 0.1 eV of VASP's. Its effect on the slabs is untested.", "warnings": ["Nothing tests how far the two crystals would react in time, or whether this interface could be grown. Other faces, endings or oxygen contents can give very different values."], "substrate": {"formula": "Al2O3", "space_group": "C2/m", "lattice_lengths_A": [11.754, 2.903, 5.61], "face": "(100)", "cells_in_the_ending": 1, "outer_planes_before_relaxing": "AlO₂, Al at 0.9 Å, O₂ at 2.0 Å", "on_the_relaxed_bare_face": "each element's outermost atom lies at a depth of 0.0 Å for O and 0.3 Å for Al", "hse06_gap_eV": 6.64, "r2scan_rvv10_gap_without_spin_orbit_coupling_eV": 5.57, "spin_orbit_coupling_included": false, "bare_ionisation_energy_eV": 7.94, "bare_electron_affinity_eV": 1.3}, "film": {"formula": "Cu3Sn", "space_group": "Pmmn", "lattice_lengths_A": [4.282, 5.459, 4.757], "face": "(001)", "cells_in_the_ending": 1, "outer_planes_before_relaxing": "CuSn, Cu₂ at 0.9 Å, Cu₂ at 2.4 Å", "on_the_relaxed_bare_face": "each element's outermost atom lies at a depth of 0.0 Å for Sn and 0.5 Å for Cu", "note": "The lattice lengths are the unstrained crystal's, and the bare levels the strained film's.", "bare_work_function_eV": 4.56}, "fit": "2 cells of Cu₃Sn(001) on 3 of Al₂O₃(100), with [010] along [001], in 48.9 Å² and 168 atoms; the film is strained by +2.8% and +1.7% in the plane and −2.6% along its normal", "values": {"electron_barrier_eV": 2.77, "hole_barrier_eV": 3.87, "work_of_separation_J_per_m2": 0.39, "shortest_distance_across_A": 2.76, "interface_dipole_eV": 0.49}, "standard_errors": {}, "definitions": {"electron_barrier_eV": "The substrate's conduction edge less the Fermi level.", "hole_barrier_eV": "The Fermi level less the substrate's valence edge.", "work_of_separation_J_per_m2": "The energy to part the interface into two relaxed slabs, with the film still strained.", "shortest_distance_across_A": "The shortest distance between an atom of the substrate and one of the film.", "interface_dipole_eV": "How far joining raises the film's levels against the substrate's, from where a common vacuum level puts them."}, "search": ["the learned potential PET-MAD, with D3's dispersion, relaxed 32 placings, and has a work of separation of 0.48 J/m² for this one", "Al₂O₃ ends, before relaxing and in one cell of its face, in AlO₂, Al at 0.9 Å, O₂ at 2.0 Å", "Cu₃Sn ends, before relaxing and in one cell of its face, in CuSn, Cu₂ at 0.9 Å, Cu₂ at 2.4 Å"], "other_endings": [], "bonding": "shortest distance across 2.76 Å (Sn–O, the film's atom first); contacts within 1.17 times their covalent radii and 0.7 Å of both atoms' shortest: none", "structure": {"cell_A": [[0.0, 5.61, 0.0], [-8.709, 0.0, 0.0], [0.0, 0.0, 50.4]], "symbols": "O O Al Al O O Al Al O O O O Al Al O O Al Al O O O O Al Al O O Al Al O O O O Al Al O O Al Al O O O O Al Al O O Al Al O O O O Al Al O O Al Al O O O O Al Al O O Al Al O O O O Al Al O O Al Al O O O O Al Al O O Al Al O O O O Al Al O O Al Al O O O O Al Al O O Al Al O O O O Al Al O O Al Al O O Sn Cu Cu Cu Cu Cu Cu Sn Sn Cu Cu Cu Cu Cu Cu Sn Sn Cu Cu Cu Cu Cu Cu Sn Sn Cu Cu Cu Cu Cu Cu Sn Sn Cu Cu Cu Cu Cu Cu Sn Sn Cu Cu Cu Cu Cu Cu Sn", "substrate_atoms": 120, "positions_from_the_learned_potential_A": [[-4.35, 1.14, 7.17], [-4.35, 4.31, 7.19], [-5.81, 5.53, 7.43], [-4.35, 2.72, 8.01], [-5.81, 2.7, 9.02], [-5.8, 5.56, 9.24], [-4.35, 5.52, 10.21], [-5.8, 2.8, 10.9], [-4.35, 3.97, 10.99], [-4.35, 1.45, 11.1], [-5.81, 2.64, 12.85], [-2.9, 0.11, 12.98], [-4.35, 1.28, 13.02], [-5.81, 4.16, 13.79], [-4.35, 4.11, 14.77], [-4.35, 1.41, 14.88], [-5.81, 1.36, 15.86], [-4.35, 4.23, 16.63], [-5.81, 5.41, 16.67], [-2.9, 2.88, 16.8], [-4.35, 4.06, 18.55], [-4.35, 1.53, 18.68], [-5.81, 2.71, 18.72], [-4.35, 5.59, 19.49], [-5.81, 5.54, 20.47], [-5.81, 2.83, 20.58], [-4.35, 2.78, 21.56], [-5.81, 0.05, 22.33], [-4.35, 1.23, 22.37], [-4.35, 4.31, 22.5], [-5.8, 5.48, 24.26], [-2.9, 2.97, 24.37], [-4.35, 4.14, 24.42], [-5.8, 1.42, 25.14], [-4.35, 1.38, 26.13], [-4.35, 4.23, 26.33], [-2.9, 4.2, 27.33], [-4.37, 1.42, 27.94], [-2.9, 2.62, 28.18], [-2.9, 0.16, 28.21], [-1.45, 1.14, 7.17], [-1.45, 4.31, 7.19], [-2.9, 5.53, 7.43], [-1.45, 2.72, 8.01], [-2.9, 2.7, 9.02], [-2.9, 5.56, 9.24], [-1.45, 5.52, 10.21], [-2.9, 2.8, 10.9], [-1.45, 3.97, 10.99], [-1.45, 1.45, 11.1], [-2.9, 2.64, 12.85], [-0.0, 0.11, 12.98], [-1.45, 1.28, 13.02], [-2.9, 4.16, 13.79], [-1.45, 4.11, 14.77], [-1.45, 1.41, 14.88], [-2.9, 1.36, 15.86], [-1.45, 4.23, 16.63], [-2.9, 5.41, 16.67], [-0.0, 2.88, 16.8], [-1.45, 4.06, 18.55], [-1.45, 1.53, 18.68], [-2.9, 2.71, 18.72], [-1.45, 5.59, 19.49], [-2.9, 5.54, 20.47], [-2.9, 2.83, 20.58], [-1.45, 2.78, 21.56], [-2.9, 0.05, 22.33], [-1.45, 1.23, 22.37], [-1.45, 4.31, 22.5], [-2.9, 5.48, 24.26], [-0.0, 2.98, 24.37], [-1.45, 4.14, 24.42], [-2.9, 1.41, 25.14], [-1.45, 1.38, 26.13], [-1.46, 4.23, 26.33], [-8.71, 4.22, 27.31], [-1.43, 1.42, 27.94], [-8.7, 2.64, 28.15], [-8.7, 0.19, 28.16], [-7.26, 1.14, 7.17], [-7.26, 4.31, 7.19], [-8.71, 5.53, 7.43], [-7.26, 2.72, 8.01], [-8.71, 2.7, 9.02], [-8.71, 5.56, 9.24], [-7.26, 5.52, 10.21], [-8.71, 2.8, 10.9], [-7.26, 3.97, 10.99], [-7.26, 1.45, 11.1], [-8.71, 2.64, 12.85], [-5.81, 0.11, 12.98], [-7.26, 1.28, 13.02], [0.0, 4.16, 13.79], [-7.26, 4.11, 14.77], [-7.26, 1.41, 14.88], [0.0, 1.36, 15.86], [-7.26, 4.23, 16.63], [0.0, 5.41, 16.67], [-5.81, 2.88, 16.8], [-7.26, 4.06, 18.55], [-7.26, 1.53, 18.68], [0.0, 2.71, 18.72], [-7.26, 5.59, 19.49], [0.0, 5.54, 20.47], [0.0, 2.83, 20.58], [-7.26, 2.78, 21.56], [0.0, 0.05, 22.33], [-7.26, 1.23, 22.37], [-7.26, 4.31, 22.5], [-0.0, 5.48, 24.26], [-5.8, 2.98, 24.37], [-7.26, 4.14, 24.42], [-0.0, 1.42, 25.14], [-7.25, 1.39, 26.11], [-7.26, 4.24, 26.32], [-5.81, 4.22, 27.31], [-7.25, 1.43, 27.92], [-5.81, 2.64, 28.15], [-5.81, 0.19, 28.16], [-5.09, 2.55, 43.23], [-5.09, 5.35, 42.82], [-2.91, 1.14, 42.39], [-2.91, 3.95, 42.39], [-5.09, 1.21, 40.84], [-5.09, 3.88, 40.84], [-2.91, 2.55, 40.24], [-2.91, 5.35, 40.09], [-5.09, 2.54, 38.54], [-5.09, 5.35, 38.42], [-2.91, 1.14, 37.75], [-2.91, 3.95, 37.75], [-5.09, 1.15, 36.26], [-5.09, 3.94, 36.26], [-2.91, 2.54, 35.59], [-2.91, 5.35, 35.52], [-5.09, 2.54, 33.92], [-5.09, 5.35, 33.81], [-2.91, 1.09, 33.21], [-2.91, 3.99, 33.23], [-5.07, 1.14, 31.63], [-5.08, 3.94, 31.65], [-2.91, 2.55, 31.17], [-2.91, 5.34, 30.85], [-0.73, 2.55, 43.23], [-0.73, 5.35, 42.82], [-7.26, 1.14, 42.39], [-7.26, 3.95, 42.39], [-0.73, 1.21, 40.84], [-0.73, 3.88, 40.84], [-7.27, 2.55, 40.24], [-7.26, 5.35, 40.09], [-0.73, 2.54, 38.54], [-0.73, 5.35, 38.42], [-7.26, 1.14, 37.75], [-7.26, 3.95, 37.75], [-0.73, 1.15, 36.26], [-0.73, 3.94, 36.26], [-7.26, 2.54, 35.58], [-7.26, 5.35, 35.53], [-0.73, 2.54, 33.92], [-0.73, 5.35, 33.81], [-7.27, 1.07, 33.22], [-7.27, 4.0, 33.22], [-0.75, 1.15, 31.63], [-0.75, 3.94, 31.65], [-7.26, 2.53, 31.22], [-7.27, 5.33, 30.87]], "relaxed_positions_A": [[-4.35, 1.14, 7.17], [-4.35, 4.31, 7.19], [-5.81, 5.53, 7.43], [-4.35, 2.72, 8.01], [-5.81, 2.7, 9.02], [-5.8, 5.56, 9.24], [-4.35, 5.52, 10.21], [-5.8, 2.8, 10.9], [-4.35, 3.97, 10.99], [-4.35, 1.45, 11.1], [-5.81, 2.64, 12.85], [-2.9, 0.11, 12.98], [-4.35, 1.28, 13.02], [-5.81, 4.16, 13.79], [-4.35, 4.11, 14.77], [-4.35, 1.41, 14.88], [-5.81, 1.36, 15.86], [-4.35, 4.23, 16.63], [-5.81, 5.41, 16.67], [-2.9, 2.88, 16.8], [-4.35, 4.06, 18.55], [-4.35, 1.53, 18.68], [-5.81, 2.71, 18.72], [-4.35, 5.59, 19.49], [-5.81, 5.54, 20.47], [-5.81, 2.83, 20.58], [-4.35, 2.78, 21.56], [-5.81, 0.05, 22.33], [-4.35, 1.23, 22.37], [-4.35, 4.31, 22.5], [-5.8, 5.48, 24.25], [-2.9, 2.97, 24.37], [-4.35, 4.14, 24.44], [-5.8, 1.41, 25.16], [-4.35, 1.38, 26.13], [-4.35, 4.23, 26.32], [-2.9, 4.2, 27.33], [-4.37, 1.42, 27.96], [-2.9, 2.62, 28.16], [-2.9, 0.16, 28.19], [-1.45, 1.14, 7.17], [-1.45, 4.31, 7.19], [-2.9, 5.53, 7.43], [-1.45, 2.72, 8.01], [-2.9, 2.7, 9.02], [-2.9, 5.56, 9.24], [-1.45, 5.52, 10.21], [-2.9, 2.8, 10.9], [-1.45, 3.97, 10.99], [-1.45, 1.45, 11.1], [-2.9, 2.64, 12.85], [0.0, 0.11, 12.98], [-1.45, 1.28, 13.02], [-2.9, 4.16, 13.79], [-1.45, 4.11, 14.77], [-1.45, 1.41, 14.88], [-2.9, 1.36, 15.86], [-1.45, 4.23, 16.63], [-2.9, 5.41, 16.67], [0.0, 2.88, 16.8], [-1.45, 4.06, 18.55], [-1.45, 1.53, 18.68], [-2.9, 2.71, 18.72], [-1.45, 5.59, 19.49], [-2.9, 5.54, 20.47], [-2.9, 2.83, 20.58], [-1.45, 2.78, 21.56], [-2.9, 0.05, 22.33], [-1.45, 1.23, 22.37], [-1.45, 4.31, 22.5], [-2.9, 5.48, 24.25], [-0.0, 2.97, 24.37], [-1.45, 4.14, 24.44], [-2.9, 1.41, 25.15], [-1.46, 1.38, 26.13], [-1.46, 4.23, 26.32], [-8.71, 4.22, 27.32], [-1.44, 1.42, 27.96], [-8.71, 2.64, 28.14], [-8.71, 0.19, 28.15], [-7.26, 1.14, 7.17], [-7.26, 4.31, 7.19], [-8.71, 5.53, 7.43], [-7.26, 2.72, 8.01], [-8.71, 2.7, 9.02], [-8.71, 5.56, 9.24], [-7.26, 5.52, 10.21], [-8.71, 2.8, 10.9], [-7.26, 3.97, 10.99], [-7.26, 1.45, 11.1], [-8.71, 2.64, 12.85], [-5.81, 0.11, 12.98], [-7.26, 1.28, 13.02], [0.0, 4.16, 13.79], [-7.26, 4.11, 14.77], [-7.26, 1.41, 14.88], [0.0, 1.36, 15.86], [-7.26, 4.23, 16.63], [0.0, 5.41, 16.67], [-5.81, 2.88, 16.8], [-7.26, 4.06, 18.55], [-7.26, 1.53, 18.68], [0.0, 2.71, 18.72], [-7.26, 5.59, 19.49], [0.0, 5.54, 20.47], [0.0, 2.83, 20.58], [-7.26, 2.78, 21.56], [0.0, 0.05, 22.33], [-7.26, 1.23, 22.37], [-7.26, 4.31, 22.5], [-0.0, 5.48, 24.25], [-5.8, 2.97, 24.37], [-7.26, 4.14, 24.44], [-0.0, 1.41, 25.16], [-7.26, 1.38, 26.11], [-7.26, 4.24, 26.31], [-5.81, 4.22, 27.32], [-7.26, 1.42, 27.94], [-5.81, 2.64, 28.14], [-5.81, 0.19, 28.15], [-5.09, 2.55, 43.27], [-5.09, 5.35, 42.86], [-2.91, 1.14, 42.42], [-2.91, 3.96, 42.42], [-5.09, 1.21, 40.87], [-5.09, 3.89, 40.87], [-2.91, 2.55, 40.27], [-2.91, 5.35, 40.13], [-5.09, 2.55, 38.58], [-5.09, 5.35, 38.46], [-2.91, 1.14, 37.78], [-2.91, 3.96, 37.78], [-5.09, 1.15, 36.29], [-5.09, 3.95, 36.29], [-2.91, 2.55, 35.63], [-2.91, 5.35, 35.55], [-5.08, 2.55, 33.9], [-5.09, 5.36, 33.87], [-2.91, 1.1, 33.26], [-2.91, 4.0, 33.25], [-5.07, 1.14, 31.66], [-5.07, 3.97, 31.66], [-2.91, 2.55, 31.22], [-2.91, 5.36, 30.92], [-0.73, 2.55, 43.27], [-0.73, 5.35, 42.86], [-7.26, 1.14, 42.42], [-7.26, 3.96, 42.42], [-0.73, 1.21, 40.87], [-0.73, 3.89, 40.87], [-7.27, 2.55, 40.27], [-7.26, 5.35, 40.13], [-0.73, 2.55, 38.58], [-0.73, 5.35, 38.46], [-7.26, 1.14, 37.78], [-7.26, 3.96, 37.78], [-0.73, 1.15, 36.29], [-0.73, 3.95, 36.29], [-7.26, 2.55, 35.62], [-7.26, 5.35, 35.56], [-0.74, 2.55, 33.9], [-0.73, 5.36, 33.87], [-7.26, 1.1, 33.27], [-7.26, 4.0, 33.27], [-0.75, 1.14, 31.66], [-0.75, 3.97, 31.66], [-7.26, 2.54, 31.25], [-7.26, 5.35, 30.96]], "largest_force_eV_per_A": 0.07}, "run_times": ["structure search with the learned potential PET-MAD and D3 (168 atoms): 377 s on 16 vCPUs (AMD EPYC).", "r²SCAN+rVV10 potentials and edges of a bulk crystal in our DFT code (10 atoms): 5 s on 16 vCPUs (Intel Xeon).", "HSE06 band edges of a bulk crystal in our DFT code (10 atoms): 27 s on 16 vCPUs (Intel Xeon).", "r²SCAN+rVV10 relaxation of a slab in our DFT code, 3 runs (48 to 168 atoms): 49 to 1,070 s each on 16 vCPUs (AMD EPYC, Intel Xeon).", "r²SCAN+rVV10 single point of a slab in our DFT code, 3 runs (48 to 168 atoms): 97 to 535 s each on 16 vCPUs (Intel Xeon)."]}